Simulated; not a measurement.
{"title": "Electromigration barriers: the Sc interstitial in Al3Sc", "crystal": {"formula": "Al3Sc", "structure": "L12", "space group": "Pm-3m (221)", "r²SCAN conventional cell's edges in Å, and its angles": [4.087, 4.087, 4.087, 90.0, 90.0, 90.0]}, "method": "Plane-wave PAW DFT in our DFT code, in a periodic cell of 128 sites, at the perfect crystal's lattice at 0 K, with no spin–orbit coupling or zero-point energy. The learned potential PET-MAD proposed the starting structures, and gives none of the values. Structures and vibrations are r²SCAN's, without spin, with 0.25 eV of Gaussian smearing and k-points about 0.22 Å⁻¹ apart. Energies are single points on an interpolated mesh that is three times as fine, extrapolated from 0.15 eV of smearing to none, each with a search for lower electronic and magnetic states at 0.38 Å⁻¹. PBEsol and RPBE take those structures, scaled to their own volumes of the crystal. The smooth cutoff's middle is 360 eV in r²SCAN and 360 eV in the others. Each energy is corrected to zero pressure, by r²SCAN's stress and bulk modulus. In our usual cell, of 108 sites, the defect came too near its own image, so the whole search was repeated in this wider one. The runs below include every cell's, and our tests of size began from the usual cells. The chemical potentials, and the isolated defects of its binding energy, come from a bulk cell of 108 sites, with this defect's own free energy taken from the wider one.", "lab_check": "This method missed its lab check. The main method differed from the measured values of 12 energies of vacancies' formation and migration by 12% on average; 5 elements' activation energies of self-diffusion by 3% on average; 5 elements' diffusion coefficients at high temperatures by a factor of 6.9 on average (all too low); 7 tracers' activation energies in compounds by 27% on average (5 too high); and 4 tracers' diffusion coefficients in compounds by a factor of 110 on average (all too low). Those are in Al, Co, Cu, Mo, MoSi2, Ni2Si, Ni3Al, NiAl, TiAl and W, and we found no firm value for Ru, Rh or Ir. Only the compounds' tracers were outside our limits. Compounds were taken as exactly stoichiometric, though a slight excess of one element can move their energies by more than these misses.", "our_tests": "In r²SCAN, in five or six crystals of high symmetry, cells of over twice the size moved 24 single defects' formation energies by 2% on average (0.13 eV at most), and 10 vacancies' barriers by 2% (0.08 eV). One of those cells' 9 searches for an interstitial missed its lowest form, by 0.2 eV. Denser k-points moved such energies by under 1% on average, and prefactors by up to threefold. A second search, on another potential, repeated 20 of 20 defects' barriers, and VASP's single points differed on 13 by under 1% on average (0.04 eV at most). A search can still miss a lower form or route. ", "about": "As this defect travels it carries 1 Sc atom with it. A migration barrier is the highest saddle of the lowest route found on which the defect advances without end, over the lowest form that has the same atoms, which needn't lie on that route. How much it carries depends on its number too, so the activation energy adds its formation energy, with atoms taken from or given to the bulk. That is an effective energy at 300 °C, with the chemical potentials that the bulk's single defects set at the exact composition. Rates are from classical harmonic transition-state theory, with the forms in equilibrium with each other, and are poor for barriers under about 0.15 eV. All methods use r²SCAN's vibrations of all the free atoms, in which any mode under 1.0 THz counts as that, but for a saddle's unstable one. Diffusion is that of a walk on the listed hops. A hop with no prefactor of its own takes that of r²SCAN's limiting one, and a form with no vibrations of its own takes the entropy of r²SCAN's lowest. The walk's count of parallel paths can be threefold off. The temperatures stand for a working chip, an accelerated test and the hottest step in making its wiring, at zero pressure. The current's force isn't calculated here. Lengths are in Å, volumes in Å³, charges in e and moments in μB. Bader charges are rough, and are left out where the program found their basins unstable. In r²SCAN the Sc interstitial rests at 0 K as Sc on Al's site and Al interstitial, which is 0.14 eV lower, and its barrier counts from there.", "search": {"about": "The potential tried the extra atom's hops, alone and in exchange with a neighbour. The defect could have at most two further misplaced atoms or empty sites, within about 5 Å. It sought no saddle over 7 eV. r²SCAN screened the likely hops by single points, and refined the lowest routes by climbing-image elastic bands.", "on the potential": {"forms": 8, "elastic bands": 25}, "in r²SCAN": {"single points": 8, "relaxations": 4, "elastic bands": 4}}, "effective formation energy of its lowest form, eV": {"r²SCAN": 4.33, "PBEsol": 4.31, "RPBE": 3.85, "spread": "0.48 eV, or 12% of their mean size"}, "binding energy of form 1 against its parts far apart (Sc on Al's site and Al interstitial), in eV, positive if bound": {"r²SCAN": 0.53, "PBEsol": 0.55, "RPBE": 0.5}, "supercell": [[8.1733, 8.1733, 8.1733], [8.1733, -8.1733, -8.1733], [-8.1733, 8.1733, -8.1733]], "perfect crystal, in r²SCAN": {"Al": {"mean Bader charge": -0.42, "mean Bader volume": 18.9}, "Sc": {"mean Bader charge": 1.26, "mean Bader volume": 11.5}}, "forms, with energies over each method's lowest": [{"form": 1, "energy, eV": {"r²SCAN": 0.0, "PBEsol": 0.0, "RPBE": 0.0}, "in r²SCAN": {"parts": [{"part": "Sc on Al's site", "neighbours": {"Al": "1 at 2.80, 8 at 2.95", "Sc": "4 at 3.01"}}, {"part": "Al interstitial", "neighbours": {"Al": "1 at 2.37, 4 at 2.52", "Sc": "1 at 2.80, 4 at 3.01"}}], "dumbbell": "Al and Al share Al's site, 2.37 Å apart along about ⟨100⟩.", "the parts' distances from each other, from an antisite's lattice site": [2.9], "other atoms far off any site, with that distance": [["Al", 1.18]], "structure": {"elements, in order": "Al96Sc33", "positions": [[-2.1678, 3.8034, -6.13], [-2.1679, 6.1301, -8.4567], [4.0139, -2.0433, -10.183], [-2.0325, 4.0617, -2.0225], [-2.1678, 6.1299, -3.8035], [4.0849, 2.0599, -10.2001], [-2.0324, 8.1983, -2.0225], [-2.0324, 10.2375, -4.0617], [-0.0012, 2.0671, -10.193], [2.0215, 0.0049, -10.2043], [2.0215, 2.0557, -12.2551], [-0.0076, 2.0111, -6.1301], [2.0458, 0.01, -6.13], [2.04, 2.0326, -8.1963], [-0.0012, 2.0671, -2.067], [2.0214, 0.005, -2.0557], [2.04, 2.0326, -4.0637], [8.177, -6.1323, -6.13], [-6.1306, 8.1599, -6.13], [2.0214, 2.0558, -0.0049], [1.1804, 6.13, -6.1301], [2.1534, 3.8069, -6.13], [2.1534, 6.1299, -8.4532], [-0.0076, 6.13, -2.011], [2.0401, 4.0637, -2.0325], [2.1534, 6.13, -3.8069], [8.1703, -2.0432, -6.13], [2.0318, 4.114, 2.0433], [2.0458, 6.13, -0.01], [-0.0012, 10.193, -2.0671], [2.0401, 8.1964, -2.0326], [2.0401, 10.2275, -4.0637], [8.177, 2.0458, -6.13], [2.0318, 8.146, 2.0432], [2.0215, 10.2043, -0.0049], [8.1802, 6.13, -6.13], [2.0427, 12.2735, 2.0433], [-6.1306, 6.1301, -8.1599], [4.0857, -2.0432, -6.13], [6.1341, -4.0669, -6.13], [6.1285, -2.0433, -8.1794], [4.0138, -2.0432, -2.0771], [-2.0325, 4.0617, -10.2376], [6.1284, -2.0432, -4.0806], [4.1482, 2.008, -6.13], [6.1341, -0.0196, -6.13], [6.1385, 2.0403, -8.1747], [4.0849, 2.06, -2.06], [6.1408, 0.0251, -2.0643], [6.1385, 2.0402, -4.0854], [4.0139, 2.0771, 2.0433], [-1.1908, 6.1301, -6.1302], [6.1408, 2.0643, -0.0251], [4.0936, 6.13, -6.13], [6.1447, 4.0884, -6.13], [6.1447, 6.13, -8.1716], [4.1482, 6.13, -2.008], [6.1385, 4.0853, -2.0402], [6.1447, 6.13, -4.0884], [4.0857, 6.13, 2.0432], [6.1285, 4.0806, 2.0432], [6.1341, 6.13, 0.0196], [12.3215, -2.0432, -2.0788], [-2.0347, 12.2586, -2.0466], [6.1342, 6.13, 4.0669], [4.0848, 10.2001, -2.0599], [6.1385, 8.1747, -2.0402], [-2.0348, 2.0466, -12.2586], [4.0139, 10.183, 2.0432], [6.1285, 8.1795, 2.0432], [-2.0324, 2.0225, -8.1983], [12.2581, 2.0268, -2.0268], [6.1385, 8.1747, 6.1267], [-2.0325, 2.0225, -4.0617], [8.1657, -2.0433, -2.0758], [2.0401, 4.0637, -10.2275], [10.2191, -2.0433, -4.0768], [8.1721, 2.0197, -2.0197], [10.2134, 0.023, -2.0542], [10.1948, 2.031, -4.0818], [8.1657, 2.0757, 2.0432], [2.1534, 8.4532, -6.13], [10.2134, 2.0542, -0.0231], [8.177, 6.13, -2.0458], [10.1948, 4.0818, -2.0311], [2.0427, -2.0433, -12.2734], [8.1703, 6.1301, 2.0432], [10.2191, 4.0768, 2.0433], [2.0318, -2.0432, -8.146], [8.177, 6.13, 6.1323], [2.0215, 12.2551, -2.0557], [2.0317, -2.0432, -4.1141], [12.3215, 2.0787, 2.0433], [6.1447, 8.1716, -6.13], [6.1385, -6.1268, -8.1747], [-2.1679, 8.4566, -6.1301], [-4.127, 4.0069, -8.2532], [-4.1271, 4.0068, -4.0069], [-4.1271, 8.2532, -4.0068], [-0.009, 0.0081, -12.252], [-0.0014, -0.0123, -8.1727], [-0.0015, -0.0123, -4.0873], [-0.009, 0.0081, -0.0081], [0.0138, 4.1789, -8.0812], [0.0138, 4.1788, -4.1788], [-0.0014, 4.0873, 0.0124], [0.0138, 8.0811, -4.1789], [-0.0014, 8.1727, 0.0123], [-0.009, 12.2519, -0.0081], [4.0842, -4.0793, -8.1688], [4.0841, -4.0793, -4.0912], [4.0842, -0.0072, -8.1688], [4.0842, -0.0072, -4.0912], [4.0461, 0.0801, -0.08], [4.1224, 4.0726, -8.1874], [4.1225, 4.0726, -4.0726], [4.0842, 4.0912, 0.0072], [4.0842, 4.0912, 4.0793], [4.1225, 8.1875, -4.0726], [4.0842, 8.1688, 0.0072], [4.0842, 8.1688, 4.0793], [8.1719, -4.0859, -4.0992], [8.1719, -0.0006, -4.0991], [8.1871, -0.0921, 0.0921], [8.1643, 4.0786, -4.0787], [8.1719, 4.0991, 0.0006], [8.1719, 4.0991, 4.0859], [12.2957, 0.0141, -0.0142], [-3.9858, 6.13, -6.13]]}}}, {"form": 2, "energy, eV": {"r²SCAN": 0.14, "PBEsol": 0.14, "RPBE": 0.09}, "in r²SCAN": {"parts": [{"part": "Sc interstitial", "neighbours": {"Al": "6 at 2.57"}}]}}, {"form": 3, "energy, eV": {"r²SCAN": 0.33, "PBEsol": 0.35, "RPBE": 0.31}, "in r²SCAN": {"parts": ["Sc on Al's site", {"part": "Al interstitial", "neighbours": {"Al": "1 at 2.48, 4 at 2.52, 1 at 2.56"}}], "the parts' distances from each other, from an antisite's lattice site": [4.69]}}, {"form": 4, "energy, eV": {"r²SCAN": 0.41, "PBEsol": 0.39, "RPBE": 0.37}, "in r²SCAN": {"parts": ["Sc on Al's site", {"part": "Al interstitial", "neighbours": {"Al": "1 at 2.41, 4 at 2.51, 1 at 2.87", "Sc": "2 at 2.99, 2 at 3.01"}}], "dumbbell": "Al and Al share Al's site, 2.41 Å apart along about ⟨100⟩.", "the parts' distances from each other, from an antisite's lattice site": [4.29], "other atoms far off any site, with that distance": [["Al", 1.18]]}}], "hops, with energies likewise": [{"hop": 1, "from form": 4, "to form": 3, "moves": ["Al goes 0.8 Å", "Al goes 0.68 Å along about ⟨100⟩, from off the sites to Al's site"], "saddle, eV": {"r²SCAN": 0.41, "PBEsol": 0.39, "RPBE": 0.37}}, {"hop": 2, "from form": 1, "to form": 3, "moves": ["Al goes 1.92 Å along about ⟨010⟩, from Al's site to off the sites", "Al goes 1.88 Å along about ⟨120⟩, from off the sites to Al's site", "Al goes 1.14 Å along about ⟨100⟩, from off the sites to Al's site"], "saddle, eV": {"r²SCAN": 0.64, "PBEsol": 0.59, "RPBE": 0.59}}, {"hop": 3, "from form": 1, "to form": 2, "moves": ["Al goes 2.37 Å along about ⟨100⟩, from off the sites to Al's site", "Sc goes 2.14 Å along about ⟨100⟩, from Al's site to off the sites", "Al goes 1.19 Å along about ⟨100⟩, from off the sites to Al's site"], "saddle, eV": {"r²SCAN": 0.72, "PBEsol": 0.75, "RPBE": 0.72}, "r²SCAN Vineyard prefactor from form 1, THz": 16.0}], "directions": {"in any direction": {"the hops in one period of r²SCAN's route, each in some orientation and sense": [3, 3, 2, 1, 1, 2], "limiting hop": {"r²SCAN": 3, "PBEsol": 3, "RPBE": 3}, "migration barrier, eV": {"r²SCAN": 0.72, "PBEsol": 0.75, "RPBE": 0.72, "spread": "0.03 eV, or 4% of their mean size"}, "each method's limiting saddle over the plain Sc interstitial, eV": {"r²SCAN": 0.58, "PBEsol": 0.61, "RPBE": 0.63}, "activation energy, with its formation, eV": {"r²SCAN": 5.06, "PBEsol": 5.06, "RPBE": 4.57, "spread": "0.49 eV, or 10% of their mean size"}, "r²SCAN migration volume": 0.3, "rates": {"r²SCAN unstable mode, i THz": 2.1, "r²SCAN Vineyard prefactor from form 1, in the fixed cell, THz": 16.0, "prefactor with thermal expansion, as used, THz": 17.0, "log10 of the passages over one such saddle each way, per second, over the number of defects in the lowest form": {"100 °C": {"r²SCAN": 3.5, "PBEsol": 3.1, "RPBE": 3.5, "spread": 0.4}, "300 °C": {"r²SCAN": 6.9, "PBEsol": 6.6, "RPBE": 6.9, "spread": 0.3}, "400 °C": {"r²SCAN": 7.8, "PBEsol": 7.6, "RPBE": 7.8, "spread": 0.2}}}, "log10 of the defect's own diffusion coefficient at 300 °C, in cm²/s": {"r²SCAN": -9.0, "PBEsol": -9.2, "RPBE": -9.0}, "limiting saddle, in r²SCAN": {"moving atoms": [{"element": "Al", "off the straight line": 0.0, "neighbours": {"Al": "4 at 2.50, 1 at 2.55", "Sc": "1 at 2.76"}}, {"element": "Sc", "off the straight line": 0.0, "neighbours": {"Al": "4 at 2.67, 1 at 2.76, 1 at 3.12", "Sc": "4 at 3.03"}}, {"element": "Al", "off the straight line": 0.0, "neighbours": {"Al": "1 at 2.55, 4 at 2.70", "Sc": "4 at 2.88"}}], "structure": {"elements, in order": "Al96Sc33", "positions": [[-2.0821, 3.6314, -6.13], [-2.082, 6.1302, -8.6278], [4.0427, -2.0432, -10.1106], [-2.0623, 4.0263, -1.9895], [-2.082, 6.1302, -3.6323], [4.0853, 2.0558, -10.2042], [-2.0622, 8.2339, -1.9894], [-2.0622, 10.2704, -4.0263], [0.0004, 2.054, -10.206], [2.0439, 0.0391, -10.1655], [2.0439, 2.0945, -12.2209], [0.0472, 2.0049, -6.1299], [2.038, -0.0015, -6.13], [2.031, 2.0659, -8.1646], [0.0004, 2.054, -2.0539], [2.0439, 0.0391, -2.0945], [2.0311, 2.0659, -4.0953], [8.1486, -6.0891, -6.13], [-6.1706, 8.5072, -6.13], [2.0439, 2.0945, -0.0391], [0.3472, 6.1304, -6.13], [2.0761, 4.0571, -6.13], [2.0761, 6.1301, -8.203], [0.0471, 6.1301, -2.0049], [2.0311, 4.0954, -2.0659], [2.0761, 6.1301, -4.0569], [8.1674, -2.0433, -6.13], [2.0314, 4.1106, 2.0433], [2.038, 6.13, 0.0016], [0.0005, 10.2061, -2.0539], [2.0312, 8.1647, -2.0658], [2.0311, 10.1942, -4.0953], [8.1487, 2.0026, -6.13], [2.0313, 8.1492, 2.0433], [2.0439, 10.1656, -0.039], [8.2691, 6.1301, -6.13], [2.0028, 11.9263, 2.0433], [-6.1705, 6.13, -8.507], [4.0766, -2.0432, -6.13], [6.1258, -4.073, -6.13], [6.1179, -2.0432, -8.1786], [4.0427, -2.0432, -2.1494], [-2.0623, 4.0263, -10.2705], [6.1179, -2.0432, -4.0814], [4.1008, 2.0603, -6.13], [6.1258, -0.0134, -6.13], [6.1426, 2.058, -8.1578], [4.0853, 2.0558, -2.0558], [6.1111, 0.0606, -2.0972], [6.1426, 2.058, -4.1022], [4.0429, 2.1491, 2.0433], [-2.2026, 6.1289, -6.13], [6.1111, 2.0971, -0.0604], [4.0862, 6.1301, -6.13], [6.1638, 4.1077, -6.13], [6.1638, 6.13, -8.1523], [4.1008, 6.13, -2.0602], [6.1426, 4.1021, -2.0579], [6.1638, 6.13, -4.1076], [4.0766, 6.1299, 2.0433], [6.1179, 4.0814, 2.0433], [6.1258, 6.13, 0.0135], [12.2741, -2.0433, -2.0265], [-2.0306, 12.2754, -2.0288], [6.1258, 6.1299, 4.0731], [4.0853, 10.2043, -2.0557], [6.1426, 8.1578, -2.0579], [-2.0307, 2.0288, -12.2754], [4.0425, 10.1104, 2.0433], [6.1179, 8.1786, 2.0433], [-2.0623, 1.9894, -8.2339], [12.2586, 2.031, -2.031], [6.1426, 8.1578, 6.1445], [-2.0623, 1.9894, -4.026], [8.2203, -2.0432, -2.0818], [2.031, 4.0954, -10.1941], [10.2112, -2.0433, -4.0883], [8.1737, 2.0329, -2.0328], [10.2044, -0.0086, -2.0209], [10.2172, 1.9923, -4.0477], [8.2202, 2.0817, 2.0433], [2.0762, 8.2032, -6.13], [10.2044, 2.0209, 0.0086], [8.1486, 6.13, -2.0025], [10.2172, 4.0477, -1.9923], [2.0027, -2.0432, -11.9261], [8.1674, 6.13, 2.0433], [10.2112, 4.0883, 2.0433], [2.0314, -2.0433, -8.1493], [8.1486, 6.13, 6.0891], [2.0439, 12.221, -2.0944], [2.0314, -2.0433, -4.1107], [12.2741, 2.0266, 2.0433], [6.1638, 8.1524, -6.13], [6.1426, -6.1444, -8.1579], [-2.0819, 8.6269, -6.13], [-4.088, 4.0771, -8.1829], [-4.0879, 4.077, -4.0771], [-4.0881, 8.1831, -4.0768], [0.0334, 0.0035, -12.2566], [-0.0063, -0.0048, -8.1605], [-0.0063, -0.0048, -4.0994], [0.0334, 0.0035, -0.0034], [-0.0521, 4.1153, -8.1446], [-0.0521, 4.1153, -4.1153], [-0.0063, 4.0995, 0.0047], [-0.0518, 8.1449, -4.115], [-0.0063, 8.1606, 0.0048], [0.0334, 12.2566, -0.0034], [4.0815, -4.1125, -8.1335], [4.0815, -4.1125, -4.1265], [4.0815, 0.026, -8.1335], [4.0815, 0.026, -4.1265], [4.0852, 0.0098, -0.0099], [4.109, 4.0908, -8.1692], [4.109, 4.0908, -4.0908], [4.0815, 4.1264, -0.0259], [4.0815, 4.1264, 4.1125], [4.109, 8.1692, -4.0908], [4.0815, 8.1334, -0.026], [4.0815, 8.1334, 4.1125], [8.1669, -4.0738, -4.0914], [8.167, -0.0127, -4.0914], [8.1215, -0.0283, 0.0283], [8.2067, 4.0833, -4.0833], [8.167, 4.0914, 0.0127], [8.167, 4.0914, 4.0738], [12.2823, -0.004, 0.0041], [-4.9602, 6.1302, -6.1299]]}}}}, "in a cell of 108 sites, which isn't used": {"effective formation energy, eV": {"r²SCAN": 4.29, "PBEsol": 4.28, "RPBE": 3.82}, "migration barrier, eV": {"in any direction": {"r²SCAN": 0.79, "PBEsol": 0.81, "RPBE": 0.78}}}, "for reference, copper's vacancy, calculated alike": {"migration barrier, eV": {"r²SCAN": 0.81, "PBEsol": 0.82, "RPBE": 0.69}, "activation energy, with its formation, eV": {"r²SCAN": 1.96, "PBEsol": 2.07, "RPBE": 1.68}}, "run_times": ["r²SCAN relaxation of the crystal, and its stresses in each functional, in our DFT code (4 atoms): 18 s on 16 vCPUs (AMD EPYC).", "r²SCAN relaxation in our DFT code, 11 runs (108 to 129 atoms): 7 to 15 s each on one H200.", "r²SCAN single point, with a search for lower electronic states, in our DFT code, 17 runs (108 to 129 atoms): 13 to 23 s each on one H200.", "PBEsol single point, with a search for lower electronic states, in our DFT code, 17 runs (108 to 129 atoms): 11 to 19 s each on one H200.", "RPBE single point, with a search for lower electronic states, in our DFT code, 17 runs (108 to 129 atoms): 11 to 23 s each on one H200.", "r²SCAN vibrations in our DFT code, 8 runs (108 to 129 atoms): 8 to 111 s each on one H200.", "search for forms and paths on a learned potential, 2 runs (109 to 129 atoms): 468 to 586 s each on 16 vCPUs (AMD EPYC, Intel Xeon).", "r²SCAN single points on proposed structures in our DFT code, 2 runs (109 atoms): 25 to 75 s each on 16 vCPUs (AMD EPYC).", "r²SCAN relaxation in our DFT code (109 atoms): 24 s on 16 vCPUs (AMD EPYC).", "r²SCAN climbing-image elastic band in our DFT code, 10 runs (109 to 129 atoms): 13 to 27 s each on one H200.", "r²SCAN single points on proposed structures in our DFT code, 2 runs (129 atoms): 14 s each on one H200."]}